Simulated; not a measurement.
{"property": "local vibrational modes of a defect", "host": "hexagonal La₂O₃", "formula": "La2O3", "defect": "F on a site of O paired with N on a site of O", "symbol": "F_O–N_O", "charge": "-2", "space_group_of_the_host": "P-3m1", "series": ["Local modes of N on a site of O paired with another defect, in hexagonal La₂O₃", "Local modes of F_O–N_O in hexagonal La₂O₃, by charge", "Local modes of F_O–N_O(-2) across hosts"], "method": "Every value is calculated by DFT, and not measured, in the plane-wave PAW program VASP 6.6.1, and is in the meta-GGA r²SCAN unless it's under another method's name. The cell has 120 sites, on the lattice of r²SCAN in our DFT code, with one mean-value k-point, a cutoff of 500 eV and the PAW files F_GW_new, La_GW, N_GW_new and O_GW_new. Its charge has a uniform background, and its forces no correction for that. Each run began with a rough one in PBEsol, from neutral atoms, whose mismatch in charge can set off a BRMIX warning there. The form and spin that it starts from were the lowest at this charge in HSE06, in a search of many sites, shapes and spins in our DFT code, on an earlier build, in which this charge is stable for some Fermi levels. That leaves out states whose carrier spreads into the host's bands. Such a search misses a lower form in about 4% of cases. r²SCAN relaxed that start, and moved each light atom (N#2 and F#1) by ±0.02 Å along three axes. The other force constants began as the perfect supercell's in r²SCAN, with guessed springs for new bonds. Those that a local mode needs were then calculated, by further moves along it, until at least 95% of it lay along calculated moves. That analysis is by our own code. To compare methods, r²SCAN, the screened hybrid HSE06 and the GGAs PBEsol and RPBE were each set to relax the defect in a cell of 70 sites with one k-point, and to move it there along the highest of those modes, up to three (only the highest of a degenerate set), allowing for a small change in their shape. All keep that one lattice. Each method's own would change its values. There is no dispersion term, spin–orbit coupling, temperature or zero-point expansion of the lattice.", "lab_check": "For modes of heavier atoms, r²SCAN passed a check against 45 measured lines in semiconductors, with none in an oxide. It found no mode for one. Its harmonic values of the rest were 2.0% off on average and 9% at worst, and its changes between defects in one host were 8% off, with the right sign in 269 of the 270 that were over 3%. HSE06 was about 2% off, and PBEsol and RPBE 3 to 4% too low. Over both H and heavier atoms, 45 isotope shifts were 4.6% off. Most of the measured lines were read in abstracts, reviews and tables, and no mode in a gap of the host's bands was among them.", "known_error": "Most defects' modes in such crystals differ by under 3% between this cell and a smaller one. But among those for which the smaller was given up, as here, they differed by up to 15%, and no cell larger than this one was tried. Harder PAW files at 950 eV changed 115 defects' modes by 0.5% on average and 7% at most. Moving every atom changed three defects' by at most 0.2%. A mode near a band's edge can count as local in one cell and not in another, and one can be missed if it's weakly localised, above all in a gap, or if it lies mostly on a displaced neighbour. Under 1,000 cm⁻¹ HSE06's values, which come from its forces, are now and then rough. ", "definitions": "A local mode here lies outside the perfect crystal's phonon bands (over 1% above their top, or in a gap and 2.5% clear of them), and has at least 30% of its kinetic energy on the light atoms and their neighbours. The defect's other atoms may have modes of their own, which are given apart, and only where they were calculated and lie over 2% above the bands. The point group is that of the atoms within about 3 Å of the defect, to 0.05 Å. Modes that it makes degenerate are given as one, at their mean, since the cell's shape and its k-points can split them, and can lower the point group too. Wavenumbers are harmonic unless they're called anharmonic, and are for each element's commonest isotope. Whether a mode shows in infrared absorption or Raman scattering isn't calculated. A light atom's force constants and own wavenumbers are with every other atom held, along its three principal axes, and aren't lines of a spectrum. Its quartiles are those of the wavenumbers among which its kinetic energy along that axis is shared once all atoms move. Inside the host's bands these are rough, since they rest mostly on the perfect crystal's force constants, and are no sharp lines. A small v is a vacancy.", "notes": ["In the search this charge was not stable in r²SCAN, so it may not occur in equilibrium.", "In its shape's description a list of an atom's neighbours stops at twelve, so more can lie within its range of lengths.", "In the run with a net spin of 2 μB the energy stopped changing before the density was self-consistent, so that energy is rough.", "A smaller cell, of 70 sites, was tried first and given up. A light atom's bond came out 1.0% off the search's."], "structure_in_r²SCAN": {"shape": "One F lies on a 6-fold site of O, with 6 La at 2.72 to 2.96 Å, 5 O at 2.97 to 3.09 Å and 1 N at 3.10 Å. One N lies on a 4-fold site of O, with 4 La at 2.26 to 2.44 Å. Those two atoms are 3.10 Å apart.", "point_group": "C1", "atoms_Å": {"F#1": "0.000 0.000 0.000", "N#2": "-1.945 -1.192 -2.104", "La#3": "-0.086 -2.380 -1.621", "La#4": "-2.217 1.069 -1.648", "La#5": "-4.021 -2.210 -1.625", "La#6": "-2.139 -1.107 -4.532", "La#7": "1.924 -1.208 1.488", "La#8": "1.896 1.145 -1.591", "La#9": "-0.113 2.329 1.471", "La#10": "-2.163 -1.214 1.409", "O#11": "1.821 1.085 2.081", "O#12": "-0.127 -2.252 2.040", "O#13": "-2.044 1.083 2.003", "O#14": "1.852 -1.119 -2.188", "O#15": "-0.110 2.213 -2.153", "O#16": "-0.121 -4.638 -2.234"}, "largest_force_left_eV/Å": 0.007}, "electrons_in_r²SCAN": {"net_spin_μB": 0, "least_gap_within_one_spin_at_the_k_point_eV": 0.4, "energies_of_other_net_spins_above_it_unrelaxed_with_70_sites_and_one_k_point_eV": {"2 μB": 0.36}}, "top_of_the_host's_phonon_bands_in_r²SCAN": "552 cm⁻¹, from the force constants of a perfect cell of 120 sites. Those lack the long-range field of the longest longitudinal optical waves, which may lie higher, or in a gap. Without that field a gap among the optical bands can also close, and a mode in it then isn't listed.", "local_modes": [{"r²SCAN_wavenumber_cm⁻¹": 582, "degeneracy": 1, "lies": "5% above the host's phonon bands, but so near them that the longest longitudinal optical waves, which the cell lacks, may reach it", "shares_of_its_kinetic_energy": {"N#2": 0.69, "O#16": 0.07, "O#14": 0.06}, "moves_for_a_longest_of_1": {"F#1": "0.00 0.05 0.03", "N#2": "-0.80 0.59 -0.09", "O#11": "0.00 0.06 0.02", "O#12": "-0.01 0.00 0.06", "O#13": "-0.01 0.05 0.00", "O#14": "0.23 0.13 -0.07", "O#15": "-0.07 0.04 0.00", "O#16": "0.02 -0.28 -0.10"}, "changes_of_bonds_with_those_moves": {"N#2–La#3": 1.02, "N#2–La#4": -0.68, "N#2–La#5": -0.46, "N#2–La#6": -0.19, "F#1–O#14": 0.18, "F#1–N#2": 0.38}, "direction_of_N#2's_move": "85° from the c axis", "isotopes_in_r²SCAN": [{"change": "¹⁵N in place of ¹⁴N at N#2", "wavenumber_cm⁻¹": 568, "shift_cm⁻¹": -13.1}], "by_method_with_70_sites_and_one_k_point_cm⁻¹": {"r²SCAN": 591, "HSE06": 613, "PBEsol": 565, "RPBE": 583}, "methods'_range_as_%_of_their_mean": 8.1}], "light_atoms_in_r²SCAN": [{"atom": "N#2", "neighbours_Å": {"La#3": 2.259, "La#4": 2.322, "La#5": 2.361, "La#6": 2.437}, "principal_axes": [{"axis": "-0.80 0.60 -0.06", "force_constant_eV/Å²": 14.4, "own_wavenumber_cm⁻¹": 529, "quartiles_cm⁻¹": [460, 580, 580]}, {"axis": "0.60 0.80 0.02", "force_constant_eV/Å²": 9.09, "own_wavenumber_cm⁻¹": 420, "quartiles_cm⁻¹": [380, 380, 500]}, {"axis": "-0.06 0.02 1.00", "force_constant_eV/Å²": 6.64, "own_wavenumber_cm⁻¹": 359, "quartiles_cm⁻¹": [310, 350, 380]}]}, {"atom": "F#1", "neighbours_Å": {"La#7": 2.716, "La#8": 2.727, "La#9": 2.757, "La#10": 2.853, "La#3": 2.881, "La#4": 2.962, "O#11": 2.97, "O#12": 3.041, "O#13": 3.06, "O#14": 3.077, "O#15": 3.089, "N#2": 3.103}, "principal_axes": [{"axis": "0.17 0.07 0.98", "force_constant_eV/Å²": 3.59, "own_wavenumber_cm⁻¹": 227, "quartiles_cm⁻¹": [200, 200, 220]}, {"axis": "0.75 0.64 -0.17", "force_constant_eV/Å²": 2.78, "own_wavenumber_cm⁻¹": 199, "quartiles_cm⁻¹": [160, 180, 190]}, {"axis": "0.64 -0.76 -0.05", "force_constant_eV/Å²": 2.44, "own_wavenumber_cm⁻¹": 187, "quartiles_cm⁻¹": [160, 170, 180]}]}], "bonds_by_method_with_70_sites_and_one_k_point_Å": {"mean from N#2 to La#3 and La#4": {"r²SCAN": 2.29, "HSE06": 2.28, "PBEsol": 2.299, "RPBE": 2.288}, "mean from F#1 to La#7, La#8 and La#9": {"r²SCAN": 2.741, "HSE06": 2.733, "PBEsol": 2.751, "RPBE": 2.751}}, "host_crystal": {"primitive_cell_Å": ["3.9352 0.0000 0.0000", "-1.9676 3.4080 0.0000", "0.0000 0.0000 6.1270"], "supercell_matrices": {"120 sites": [[2, 4, 0], [2, -2, 0], [-1, -2, -2]], "70 sites": [[2, -1, 0], [-1, -3, -1], [1, 3, -1]]}}, "run_times": ["r²SCAN relaxation, force constants and local modes, in VASP, in the small cell (70 atoms): 5,462 s on 16 vCPUs (AMD EPYC).", "r²SCAN relaxation, force constants and local modes, in VASP, in the main cell (120 atoms): 5,516 s on 32 vCPUs (AMD EPYC).", "r²SCAN relaxation and displacements, in VASP, in the small cell, begun again by direct minimisation as density mixing had failed (70 atoms): 5,807 s on 16 vCPUs (AMD EPYC).", "HSE06 relaxation and displacements, in VASP, in the small cell (70 atoms): 2,844 s on 32 vCPUs (Intel Xeon).", "PBEsol relaxation and displacements, in VASP, in the small cell (70 atoms): 1,646 s on 16 vCPUs (AMD EPYC).", "RPBE relaxation and displacements, in VASP, in the small cell (70 atoms): 1,384 s on 16 vCPUs (AMD EPYC).", "r²SCAN single point at another spin, in VASP, in the small cell (70 atoms): 772 s on 16 vCPUs (AMD EPYC)."]}